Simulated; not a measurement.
{"formula": "Au(SeO3)Br", "space_group": "P-1", "property": "orbital make-up of the electronic states", "method": {"name": "r²SCAN+rVV10, with Löwdin's projections of the states", "program": "our DFT code", "known_error": "In our tests on 61 crystals, our DFT code and VASP agreed within 0.05 eV on a centre and 1 point on a share nine times in ten, but another choice of orbitals often changes a share by 10 to 60% of itself, and typically moves a centre by 0.1 eV, or by 0.3 for an early metal's d and 0.7 for a metal's p."}, "notes": ["Our DFT code projects the states on free atoms' orbitals, made orthogonal by Löwdin's method, and our own script averages over energy, so counts and shares are approximate.", "A shell's centre is the mean energy of the middle 80% of its filled states, over all its element's atoms, and its marks are the means around their 10% and 90% points. Its count includes its share of the bonds, so a formally empty shell has one too.", "What a shell has below the lowest energy that is counted, as in the 2s bands of N, O and F, is left out, so its count can be short.", "Energies are from the valence-band top, and states are counted down to −12 eV. A shell may have gaps between its marks, so its centre is a mean and needn't be a level. Weight in a distant band can pull a mark far out, and the centre too.", "The shares of the highest filled and the lowest empty state are means over any states that are degenerate with them. Those within 0.3 eV can differ, since a flatter band nearby can outweigh that state.", "The rest of the states lies in shells that aren't named, such as most elements' outer s, or in no orbital, as between the atoms. Most metals' empty p shells aren't projected on, so their neighbours' counts and shares take in part of that weight.", "These states are calculated without spin–orbit coupling, which would split Au 5d, Br 4p and Se 4p.", "The remaining notes are on the crystal's structure and ground state.", "In our tests on compounds of Rh, Ir, Pd, Pt or Au with oxygen or a halogen, the gap in r²SCAN+rVV10 was typically 30 to 50% narrower than HSE06's, which may itself be too wide."], "values": {"filled_shells": {"Au 5d": {"electrons_per_atom": 8.9, "centre_eV": -3.74, "lower_mark_eV": -6.4, "upper_mark_eV": -1.2}, "Se 4p": {"electrons_per_atom": 2.1, "centre_eV": -5.3, "lower_mark_eV": -7.6, "upper_mark_eV": -1.7}, "Br 4p": {"electrons_per_atom": 5.3, "centre_eV": -1.44, "lower_mark_eV": -4.3, "upper_mark_eV": -0.3}, "O 2p": {"electrons_per_atom": 4.8, "centre_eV": -3.51, "lower_mark_eV": -7.2, "upper_mark_eV": -1.0}}, "shares_within_0.3_eV_of_the_valence_band_top_percent": {"Br 4p": 79, "Au 5d": 13, "O 2p": 6, "the rest": 1}, "shares_within_0.3_eV_of_the_conduction_band_bottom_percent": {"Au 5d": 38, "O 2p": 31, "Br 4p": 16, "Se 4p": 6, "the rest": 10}, "shares_of_the_highest_filled_state_percent": {"Br 4p": 82, "Au 5d": 14, "O 2p": 4, "the rest": 1}, "shares_of_the_lowest_empty_state_percent": {"Au 5d": 38, "O 2p": 29, "Br 4p": 14, "Se 4p": 7, "the rest": 11}}, "structure": {"cell": {"a": 4.237, "b": 9.807, "c": 10.668, "alpha": 82.11, "beta": 88.76, "gamma": 86.96}, "sites": [["Au", "1a", 0, 0, 0], ["Au", "1b", 0, 0, 0.5], ["Au", "2i", 0.007, 0.5843, 0.1813], ["Se", "2i", 0.2099, 0.7118, 0.899], ["Se", "2i", 0.3024, 0.1278, 0.7336], ["Br", "2i", 0.2906, 0.206, 0.4326], ["Br", "2i", 0.3554, 0.4938, 0.6514], ["O", "2i", 0.0273, 0.7686, 0.2385], ["O", "2i", 0.0774, 0.4006, 0.1238], ["O", "2i", 0.0842, 1.0028, 0.6829], ["O", "2i", 0.0918, 0.171, 0.0701], ["O", "2i", 0.3397, 0.6496, 0.0474], ["O", "2i", 0.3683, 0.0403, 0.8821]], "relaxed_in": "r²SCAN+rVV10", "starting_structure": "a guess, made by putting other elements into another crystal's structure, and relaxing or resizing it with learned potentials"}, "ground_state": {"method": "r²SCAN+rVV10", "program": "our DFT code", "energy_above_hull_meV_per_atom": 0, "magnetic_order": "none"}, "run_times": {"this_property": ["Our DFT code, r²SCAN+rVV10 single point with density of states (24 atoms, 54 k-points, 468-point k-mesh for the density of states): 2.3 min on 16 vCPUs (Intel Xeon)."]}}